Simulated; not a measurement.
{"series": "Pairs of Ge on a site of La with a defect on a site of La in hexagonal La2O3, at the charge -2", "what_changes": "the partner", "about": "These values are gathered from the members' own records, and the series may have further members that aren't given here. A pair of members is compared in the methods that have both. The methods disagree on it if two put it in opposite orders, each by more than any stated margin, and it's otherwise too close to tell if one is within that margin. Signs are counted likewise. A percentage is null where the mean size is within the margin. Agreement between methods doesn't show that they're right.", "quantities": [{"quantity": "the relaxation volume with the Fermi level tied to the valence band's edge, in Å³", "methods_and_checks": ["Plane-wave PAW DFT, from supercells' stresses, with each method on its own lattice. Against measurements, and as a share of their mean size, HSE06 missed the volumes of 12 dopants in Si, Ge, GaAs and diamond by 20% on average, the pressure shifts of 16 levels in Si, Ge, GaAs and InP by 19%, and the traceless dipoles of 6 defects in Si and diamond by 26%, with every clear sign right. Most of those levels' shifts are largely the band's own. No other host was checked, and so no oxide or nitride."], "members": [{"member": "Ge on a site of La", "HSE06": 12.8, "DD-r²SCAN": 10.4, "r²SCAN": 9.7}, {"member": "a vacancy of La", "note": "The stress and the energies under pressure disagree on this volume."}]}]}